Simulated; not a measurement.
{"formula": "Zr2PdN", "space_group": "Cmcm", "property": "orbital make-up of the electronic states", "method": {"name": "r²SCAN, with Löwdin's projections of the states", "program": "our DFT code", "known_error": "In our tests on 61 crystals, our DFT code and VASP agreed within 0.05 eV on a centre and 1 point on a share nine times in ten, but another choice of orbitals often changes a share by 10 to 60% of itself, and typically moves a centre by 0.1 eV, or by 0.3 for an early metal's d and 0.7 for a metal's p."}, "notes": ["Our DFT code projects the states on free atoms' orbitals, made orthogonal by Löwdin's method, and our own script averages over energy, so counts and shares are approximate.", "A shell's centre is the mean energy of the middle 80% of its filled states, over all its element's atoms, and its marks are the means around their 10% and 90% points. Its count includes its share of the bonds, so a formally empty shell has one too.", "What a shell has below the lowest energy that is counted, as in the 2s bands of N, O and F, is left out, so its count can be short.", "Energies are from the Fermi level, and states are counted down to −12 eV. A shell may have gaps between its marks, so its centre is a mean and needn't be a level. Weight in a distant band can pull a mark far out, and the centre too.", "Densities of states are of both spins, and are converged to about 5%, except beside narrow peaks and in dips. Those at the Fermi level are averaged over about 0.1 eV, so beside a steep edge they take in its tail.", "The rest of the states lies in shells that aren't named, such as most elements' outer s, or in no orbital, as between the atoms. Most metals' empty p shells aren't projected on, so their neighbours' counts and shares take in part of that weight."], "values": {"filled_shells": {"Zr 4d": {"electrons_per_atom": 2.7, "centre_eV": -2.72, "lower_mark_eV": -5.7, "upper_mark_eV": -0.3}, "Pd 4d": {"electrons_per_atom": 9.2, "centre_eV": -3.32, "lower_mark_eV": -4.5, "upper_mark_eV": -1.9}, "N 2p": {"electrons_per_atom": 4.1, "centre_eV": -5.04, "lower_mark_eV": -6.2, "upper_mark_eV": -3.4}}, "states_at_the_fermi_level_per_eV_per_atom": 0.83, "mean_states_per_eV_per_atom_in_ranges_from_the_fermi_level": {"−1.5 to 0 eV": 0.54, "−0.3 to 0 eV": 0.71, "0 to 0.3 eV": 0.59, "0 to 1.5 eV": 0.47}, "shares_at_the_fermi_level_percent": {"Zr 4d": 66, "Pd 4d": 9, "N 2p": 4, "the rest": 21}, "states_at_the_fermi_level_per_eV_per_atom_of_its_element": {"Zr 4d": 1.1, "Pd 4d": 0.3, "N 2p": 0.14}}, "structure": {"cell": {"a": 3.238, "b": 16.731, "c": 4.567}, "sites": [["Zr", "4c", 0, 0.1001, 0.25], ["Zr", "4c", 0, 0.2897, 0.25], ["Pd", "4c", 0, 0.4552, 0.25], ["N", "4c", 0, 0.6961, 0.25]], "relaxed_in": "r²SCAN", "starting_structure": "a guess, made by putting other elements into a structure that a learned potential had relaxed, and scaling its cell"}, "ground_state": {"method": "r²SCAN", "program": "our DFT code", "energy_above_hull_meV_per_atom": 46, "magnetic_order": "none"}, "notes_on_the_results": {"notes": ["Within 1.5 eV of the Fermi level the density of states, per eV and atom and averaged over about 0.1 eV, is highest (0.88) at −0.05 eV. It stays above half of that from −0.28 to +0.28 eV. Within 1.5 eV of the Fermi level it is lowest (0.27) at +0.55 eV."]}, "run_times": {"this_property": ["Our DFT code, r²SCAN single point with density of states (8 atoms, 968 k-points, 6,615-point k-mesh for the density of states): 27 s on 16 vCPUs (AMD EPYC)."]}}